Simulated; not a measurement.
{"series": "Competing phases: perovskite BaTiO₃ with 1 La for Ba and 1 M for Ti in 8 formula units, with its cations in a quasi-random order, stress-free", "what_changes": "M", "about": "These values are gathered from the members' own records, and the series may have further members that aren't given here. A pair of members is compared in the methods that have both. The methods disagree on it if two put it in opposite orders, each by more than any stated margin, and it's otherwise too close to tell if one is within that margin. Signs are counted likewise. A percentage is null where the mean size is within the margin. Agreement between methods doesn't show that they're right.", "quantities": [{"quantity": "its energy over the compounds into which it could split, in meV per formula unit", "methods_and_checks": ["DFT in VASP at 0 K, in small ordered cells, from structures that the learned potential PET-MAD proposed. Each functional has its own relaxations, but for HSE06, which is on the r²SCAN+rVV10 structures. For such cells it has no check against measurements. A doped cell is one arrangement in one shape of cell, either of which can decide the sign of a change."], "members": [{"member": "Al", "r²SCAN+rVV10": 88.1, "PBEsol": 75.0, "LDA": 68.2, "HSE06": 92.5}, {"member": "Ga", "r²SCAN+rVV10": 21.8, "PBEsol": 20.6, "LDA": 12.5, "HSE06": 27.4}, {"member": "Sc", "r²SCAN+rVV10": -14.9, "PBEsol": -0.6, "LDA": -3.2, "HSE06": -12.9}], "agreement": {"margin": 1.5, "all methods": {"on_each_member's_sign": {"agree": 2, "disagree": 0, "too_close_to_tell": 1}, "on_each_pair's_order": {"agree": 3, "disagree": 0}}, "PBEsol against r²SCAN+rVV10": {"on_each_member's_sign": {"agree": 2, "disagree": 0, "too_close_to_tell": 1}, "on_each_pair's_order": {"agree": 3, "disagree": 0}, "mean_difference": 0.0, "mean_absolute_difference_as_percent_of_the_mean_size": 22.9, "mean_absolute_difference_in_changes_between_members_as_percent_of_their_mean_size": 26.6}, "LDA against r²SCAN+rVV10": {"on_each_member's_sign": {"agree": 3, "disagree": 0}, "on_each_pair's_order": {"agree": 3, "disagree": 0}, "mean_difference": -5.83, "mean_absolute_difference_as_percent_of_the_mean_size": 32.8, "mean_absolute_difference_in_changes_between_members_as_percent_of_their_mean_size": 30.7}, "HSE06 against r²SCAN+rVV10": {"on_each_member's_sign": {"agree": 3, "disagree": 0}, "on_each_pair's_order": {"agree": 3, "disagree": 0}, "mean_difference": 4.0, "mean_absolute_difference_as_percent_of_the_mean_size": 9.6, "mean_absolute_difference_in_changes_between_members_as_percent_of_their_mean_size": 3.5}}}]}